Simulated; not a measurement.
{"property": "energy of slip along a plane", "host": "CoSi2", "host_structure": "fluorite-type", "slip": "slip by 1/2[1 -1 0] on (1 1 1)", "condition": "+2% of biaxial strain", "series": ["The slip by 1/2[1 -1 0] on (1 1 1) in fluorite-type CoSi2, by biaxial strain"], "definition": "It's the generalised stacking-fault energy: the excess over the perfect crystal, for each unit of area, as the crystal above a plane slips on that below. Its highest value is the unstable fault energy, and isn't a dislocation's Peierls barrier. On the straight path the atoms and the cell relax only along the normal. Its second half mirrors its first. On the free path they also relax sideways, at right angles to the vector. No atom relaxes along the vector, and the plane keeps its smallest cell, so a lower route may exist. Where the plane has unlike gaps between its layers of atoms, the curve is for one of them, which the structure shows. The strain lies in the fault's plane, and the crystal is free along the normal.", "method": "r²SCAN, with plane waves and PAW, in a leaning periodic cell of 21 atoms with no vacuum, and one slip plane in its 21 Å. The learned potential PET-MAD mapped 143 shifts, up to 1.3 Å to either side of the straight path, in the unstrained neutral crystal. Its lowest route gave the free path's starts. The plane waves faded out smoothly about a cutoff of 510 eV, with Gaussian smearing of 0.2 eV, and energies are taken to zero width. It was relaxed on 9×9×2 k-points, and its energy is on 15×15×2. The DFT code's search for lower electronic states ran on each final structure, and included magnetic ones. PBEsol, RPBE and LDA repeated the highest points as single points on r²SCAN's structures, at 390, 390 and 390 eV. The structures were scaled by 0.999 for PBEsol, 1.014 for RPBE and 0.992 for LDA, which brings the pure host to that functional's own volume. There is no spin–orbit coupling, and no vibration or temperature. Neighbours are listed out to 2.81 Å, or to 1.22 times the nearest one's distance if that is more.", "known_errors": "The energy of slip hasn't been checked against measurements. Cells half as long again moved six curves' tops by 0.3% on average. A search on a wider grid, with about four times the points, found no lower unbroken path for any of 20 curves drawn at random. The effect of strain or of carriers hasn't been checked against measurements.", "geometry_r2SCAN": {"vector_in_the_printed_cells_ang": [1.917, -3.32, 0.0], "its_length_ang": 3.834, "gap_between_the_atomic_planes_ang": 1.574}, "straight_path": {"highest_energy_mJ_per_m2": {"r2SCAN": 1665, "PBEsol": 1618, "RPBE": 1394, "LDA": 1727}, "agreement": "The methods agree on the sign. They span 333, or 21% of their mean size.", "its_share_of_the_vector": 0.5, "steepest_slope_r2SCAN_GPa": 17.25, "curve_r2SCAN": {"share_of_the_vector": [0.071, 0.143, 0.214, 0.286, 0.357, 0.429, 0.5], "energy_mJ_per_m2": [64.8, 180, 364, 724, 1186, 1539, 1665], "restoring_stress_GPa": [3.72, 4.64, 9.75, 16.18, 16.09, 8.9, 0.0], "expansion_along_the_normal_ang": [-0.03, -0.11, -0.18, -0.19, -0.13, -0.03, 0.02], "shortest_distance_across_the_plane_ang": ["Co–Si 2.32", "Co–Si 2.35", "Si–Si 2.36", "Si–Si 2.30", "Si–Si 2.30", "Si–Si 2.33", "Si–Si 2.35"]}, "at_the_highest_point_r2SCAN": {"on_the_coarser_mesh_mJ_per_m2": 1632, "nearest_inequivalent_atoms": [{"element": "Si", "height_ang": -5.29, "neighbours_ang": "1 Co at 2.295, 3 Co at 2.338, 3 Si at 2.657, 3 Si at 2.706", "bader_charge_e": 0.52}, {"element": "Co", "height_ang": -4.53, "neighbours_ang": "1 Si at 2.246, 1 Si at 2.309, 3 Si at 2.327, 3 Si at 2.338", "bader_charge_e": -1.07}, {"element": "Si", "height_ang": -3.82, "neighbours_ang": "3 Co at 2.327, 1 Co at 2.341, 3 Si at 2.657, 3 Si at 2.690", "bader_charge_e": 0.58}, {"element": "Si", "height_ang": -2.29, "neighbours_ang": "1 Co at 2.246, 3 Co at 2.358, 3 Si at 2.543, 3 Si at 2.690", "bader_charge_e": 0.55}, {"element": "Co", "height_ang": -1.48, "neighbours_ang": "3 Si at 2.257, 1 Si at 2.341, 3 Si at 2.358", "bader_charge_e": -0.86}, {"element": "Si", "height_ang": -1.04, "neighbours_ang": "3 Co at 2.257, 1 Si at 2.348, 3 Si at 2.543", "bader_charge_e": 0.3}], "cell_ang": [[3.834, 0.0, 0.0], [1.917, 3.32, 0.0], [-0.958, -0.553, 21.203]], "atoms_ang": ["Si 0.000 0.000 0.822", "Co 1.917 1.107 1.538", "Si 3.834 2.214 2.276", "Si 1.917 1.107 3.832", "Co 3.834 2.214 4.585", "Si 0.000 0.000 5.301", "Si 3.834 2.214 6.830", "Co 0.000 0.000 7.642", "Si 1.917 1.107 8.083", "Si 2.875 1.660 10.154", "Co 4.792 2.767 10.594", "Si 0.958 0.553 11.406", "Si 4.792 2.767 12.935", "Co 0.958 0.553 13.652", "Si 2.875 1.660 14.404", "Si 0.958 0.553 15.960", "Co 2.875 1.660 16.699", "Si 4.792 2.767 17.415", "Si 2.875 1.660 18.994", "Co 4.792 2.767 19.720", "Si 0.958 0.553 20.445"]}}, "free_path": {"highest_energy_mJ_per_m2": {"r2SCAN": 1468, "PBEsol": 1287, "RPBE": 1192, "LDA": 1402}, "agreement": "The methods agree on the sign. They span 276, or 21% of their mean size.", "its_share_of_the_vector": 0.5, "curve_r2SCAN": {"share_of_the_vector": [0.071, 0.143, 0.214, 0.286, 0.357, 0.429, 0.5, 0.571, 0.643, 0.714, 0.786, 0.857, 0.929], "energy_mJ_per_m2": [57.6, 53.4, 61.4, 305, 806, 1285, 1468, 1285, 806, 305, 61.4, 53.4, 57.6], "restoring_stress_GPa": [2.45, -1.37, 3.64, 14.65, 20.02, 13.1, 0.0, -13.1, -20.02, -14.65, -3.64, 1.37, -2.45], "expansion_along_the_normal_ang": [-0.04, -0.16, -0.25, -0.28, -0.26, -0.2, -0.15, -0.2, -0.26, -0.28, -0.25, -0.16, -0.04], "move_to_the_side_ang": [0.1, 0.31, 0.41, 0.44, 0.43, 0.38, 0.35, 0.38, 0.43, 0.44, 0.41, 0.31, 0.1], "shortest_distance_across_the_plane_ang": ["Co–Si 2.31", "Co–Si 2.31", "Co–Si 2.32", "Si–Co 2.40", "Si–Si 2.38", "Si–Si 2.38", "Si–Si 2.39", "Si–Si 2.38", "Si–Si 2.38", "Si–Co 2.40", "Co–Si 2.32", "Co–Si 2.31", "Co–Si 2.31"]}, "at_the_highest_point_r2SCAN": {"on_the_coarser_mesh_mJ_per_m2": 1431, "nearest_inequivalent_atoms": [{"element": "Si", "height_ang": -5.2, "neighbours_ang": "1 Co at 2.293, 3 Co at 2.339, 3 Si at 2.662, 3 Si at 2.706", "bader_charge_e": 0.53}, {"element": "Co", "height_ang": -4.45, "neighbours_ang": "1 Si at 2.229, 1 Si at 2.311, 3 Si at 2.329, 3 Si at 2.339", "bader_charge_e": -1.07}, {"element": "Si", "height_ang": -3.72, "neighbours_ang": "3 Co at 2.329, 1 Co at 2.384, 3 Si at 2.662, 2 Si at 2.672, 1 Si at 2.685", "bader_charge_e": 0.54}, {"element": "Si", "height_ang": -2.22, "neighbours_ang": "1 Co at 2.229, 2 Co at 2.375, 1 Co at 2.395, 2 Si at 2.558, 1 Si at 2.586, 2 Si at 2.672, 1 Si at 2.685", "bader_charge_e": 0.53}, {"element": "Co", "height_ang": -1.34, "neighbours_ang": "1 Si at 2.218, 2 Si at 2.271, 2 Si at 2.375, 1 Si at 2.384, 1 Si at 2.395, 1 Co at 2.788", "bader_charge_e": -0.85}, {"element": "Si", "height_ang": -0.92, "neighbours_ang": "1 Co at 2.218, 2 Co at 2.271, 1 Si at 2.389, 2 Si at 2.558, 1 Si at 2.586", "bader_charge_e": 0.34}], "cell_ang": [[3.834, 0.0, 0.0], [1.917, 3.32, 0.0], [-0.654, -0.378, 21.034]], "atoms_ang": ["Si 0.087 0.050 0.877", "Co 2.004 1.157 1.593", "Si 3.921 2.264 2.330", "Si 2.004 1.157 3.886", "Co 3.921 2.264 4.641", "Si 0.086 0.049 5.365", "Si 3.910 2.258 6.869", "Co 0.089 0.051 7.749", "Si 1.975 1.140 8.170", "Si 3.295 1.903 10.009", "Co 5.181 2.991 10.431", "Si 1.359 0.785 11.310", "Si 5.184 2.993 12.815", "Co 1.349 0.779 13.539", "Si 3.266 1.886 14.293", "Si 1.349 0.779 15.850", "Co 3.266 1.886 16.586", "Si 5.183 2.993 17.303", "Si 3.266 1.886 18.882", "Co 5.184 2.993 19.607", "Si 1.350 0.779 20.331"]}}, "perfect_crystal_r2SCAN": {"space_group": "Fm-3m (225)", "unstrained_cell_to_which_the_indices_refer": {"a_ang": 5.316, "b_ang": 5.316, "c_ang": 5.316, "alpha": 90.0, "beta": 90.0, "gamma": 90.0}, "bulk_modulus_at_fixed_shape_and_sites_GPa": 197, "stress_xx_yy_zz_GPa_tension_positive": [7.1, 7.1, 0.0], "atoms": [{"element": "Si", "neighbours_ang": "1 Co at 2.300, 3 Co at 2.330, 3 Si at 2.647, 3 Si at 2.716", "bader_charge_e": 0.52}, {"element": "Co", "neighbours_ang": "2 Si at 2.300, 6 Si at 2.330", "bader_charge_e": -1.04}]}, "run_times": ["r²SCAN relaxation of the perfect crystal, in the DFT code (3 atoms): 17 s on 8 vCPUs (AMD EPYC).", "a search of paths of slip on the learned potential PET-MAD (12 atoms): 32 s on 16 vCPUs (AMD EPYC).", "r²SCAN single points of the perfect crystal, in the DFT code (21 atoms): 307 s on 8 vCPUs (AMD EPYC).", "r²SCAN relaxations and single points along a slip, in the DFT code, 3 runs (21 atoms): 586 to 4,521 s each on 16 vCPUs (AMD EPYC 9755, Intel Xeon 6975P-C, Intel Xeon Platinum 8488C).", "PBEsol search for the perfect crystal's volume, in the DFT code (3 atoms): 5 s on 8 vCPUs (AMD EPYC).", "PBEsol single points on r²SCAN's structures, in the DFT code (21 atoms): 178 s on 16 vCPUs (Intel Xeon).", "RPBE search for the perfect crystal's volume, in the DFT code (3 atoms): 7 s on 8 vCPUs (AMD EPYC).", "RPBE single points on r²SCAN's structures, in the DFT code (21 atoms): 100 s on 16 vCPUs (AMD EPYC).", "LDA search for the perfect crystal's volume, in the DFT code (3 atoms): 8 s on 8 vCPUs (AMD EPYC).", "LDA single points on r²SCAN's structures, in the DFT code (21 atoms): 200 s on 16 vCPUs (Intel Xeon)."]}